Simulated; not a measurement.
{"formula": "SrNi3Au2", "space_group": "P6/mmm", "property": "Bader charges", "method": {"name": "r²SCAN, with Bader's analysis of the density", "program": "our DFT code", "known_error": "In our tests on over 100 crystals, our DFT code's and VASP's mean charges of an element differed by 0.01 e in the median, and by about 0.3 e at most, in perchlorates, where our DFT code's match a calculation with all the electrons."}, "notes": ["A Bader charge is not an oxidation state: in a salt it's usually smaller, and in an alloy it also counts how the atoms share the space.", "Our own script averages the atoms' charges, and gives any maximum of the density on a bond between two like atoms of a non-metal or metalloid to those atoms.", "Electrons between the atoms, as in an electride, count as an atom's unless the density has a maximum there.", "The values leave out spin–orbit coupling.", "The remaining notes are on the crystal's structure and ground state.", "r²SCAN can give a metal moments that are too large, or that the real one lacks, and can choose the wrong order."], "values": {"mean_charges_e": {"Sr": 1.41, "Ni": 0.0, "Au": -0.71}, "mean_basin_volumes_Å3": {"Sr": 17.1, "Ni": 14.8, "Au": 20.4}}, "structure": {"cell": {"a": 5.309, "c": 4.193}, "sites": [["Sr", "1a", 0, 0, 0], ["Ni", "3g", 0.5, 0, 0.5], ["Au", "2c", "1/3", "2/3", 0]], "relaxed_in": "r²SCAN", "starting_structure": "a guess, made by putting other elements into a known structure and scaling its cell"}, "ground_state": {"method": "r²SCAN", "program": "our DFT code", "energy_above_hull_meV_per_atom": 209, "magnetic_order": "ferromagnetic"}, "run_times": {"this_property": ["Our DFT code, r²SCAN single point with Bader charges (6 atoms, 1,200 k-points, spin-polarised): 67 s on 4 vCPUs (AMD EPYC)."]}}